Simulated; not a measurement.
{"formula": "Ta3P6TeO24", "space_group": "R3", "property": "magnetic ordering temperature, exchange couplings and magnons", "method": {"name": "r²SCAN fit to collinear orders' energies, with a classical Monte Carlo", "program": "The DFT code and UppASD 6.0.2", "known_error": "On insulators in our tests, it came within a quarter of the measured ordering temperature for 8 of 17, and was mostly too high."}, "notes": ["These values belong to the calculated collinear order, which may well not be the real one, and another order would have others.", "The couplings are from the energies of collinear orders, with the relaxed crystal held. 6 runs were made, in cells of up to 68 atoms. The k-meshes have 24 to 25 points.", "The Curie–Weiss temperature is much rougher than an ordering temperature, and can have the wrong sign where couplings compete.", "With the same couplings, quantum spins S would have mean-field and Curie–Weiss temperatures (S + 1)/S times as large as these classical ones.", "An element's sites are numbered as they come in the structure.", "The values leave out spin–orbit coupling.", "The remaining notes are on the crystal's structure and ground state.", "The magnetic orders were compared without spin–orbit coupling, which is strong on Ta, and can change which is lowest.", "r²SCAN can choose the wrong magnetic order, or give one to a crystal that really has none."], "caution": "Some of these results are doubtful; see the notes after them.", "structure": {"cell": {"a": 8.737, "c": 22.33}, "sites": [["Ta", "3a", 0, 0, 0], ["Ta", "3a", 0, 0, 0.2149], ["Ta", "3a", 0, 0, 0.4973], ["P", "9b", -0.0028, 0.7161, 0.6065], ["P", "9b", 0.0158, 0.2831, 0.1053], ["Te", "3a", 0, 0, 0.7129], ["O", "9b", 0.0199, 0.1893, 0.163], ["O", "9b", 0.0134, 0.8234, 0.5499], ["O", "9b", 0.0723, 0.2157, 0.0514], ["O", "9b", 0.0759, 0.2419, 0.7649], ["O", "9b", 0.1459, 0.6701, 0.9298], ["O", "9b", 0.156, 0.4799, 0.114], ["O", "9b", 0.1863, 0.7382, 0.3249], ["O", "9b", 0.1747, 0.7301, 0.6192]], "relaxed_in": "r²SCAN", "starting_structure": "a guess, made by putting other elements into another crystal's structure, and relaxing or resizing it with learned potentials"}, "values": {"curie_temperature_K": null}, "ground_state": {"method": "r²SCAN", "program": "dft", "energy_above_hull_meV_per_atom": 23, "magnetic_order": "ferromagnetic"}, "notes_on_the_results": {"notes": ["The fit is too poor for any of the figures below to be given as a value. Such a misfit comes from couplings of more than two spins, from orbitals that are filled differently in different orders, or from longer couplings than could be fitted.", "They are fitted to E = −Σ J e·e over pairs of unit vectors, so a positive J favours parallel spins. There are 2 couplings, out to 9.0 Å, which take in those of longer bonds. Of the couplings, 1 is too small to tell from none, and taken as none. The fit misses the energies by 0.25 meV per spin, where those energies span 3.8 meV per spin. The spins are Ta1 1.0 μB, by the orders' net moments.", "The chief couplings in meV, each with the first atom's number of such neighbours: Ta1–Ta1 +0.60 (6 at 8.99 Å).", "All of one atom's couplings add up to: Ta1 +3.62 meV.", "In the model this order is stable against every small turn, so no spiral, canting or other order lies lower.", "In a classical Monte Carlo (UppASD) it orders at 10 K, against 14 K in mean field. The order's stiffness depends on distant couplings, which stand in for all longer ones, so the Monte Carlo's figure is rough. The Curie–Weiss temperature is +14 K.", "Magnons, by UppASD's linear spin-wave theory without anisotropy: their band is 14 meV wide, and the stiffness D of ħω = Dq² is 75 meV Å², the geometric mean of three principal values that run from 46 to 200. That is an exchange stiffness A of 0.06 pJ/m. But the long waves depend too much on distant couplings for that to be given as a value.", "The remaining notes are on the crystal's structure and ground state.", "Without a U, the gap in r²SCAN of a compound with moments on an open d shell can be several times too narrow."]}, "run_times": {"this_property": ["r²SCAN single point, 6 runs (68 atoms, spin-polarised): from 31 s (25 k-points) to 98 s (24 k-points) on 16 vCPUs (AMD EPYC), summing to 5.8 min.", "UppASD, classical Heisenberg Monte Carlo temperature scan with the model's ground state and spin waves (1 spin and 3 couplings per cell, supercells of some thousands of spins): 15 s on 16 vCPUs (Intel Xeon).", "Together these used 98 vCPU-minutes."]}}